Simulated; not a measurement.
{"formula": "Cm5O4(SeO3)2Cl3", "space_group": "C2/m", "property": "magnetic ground state among collinear orders", "method": {"name": "r²SCAN", "program": "dft", "known_error": "On compounds of Ce, Yb and the actinides in our tests, it told rightly whether a magnet has a net moment or is an antiferromagnet in 29 of 41, and gave moments to 30 of 43 that have no magnetic order."}, "notes": ["The moments are spins alone, and a site's is that within a sphere whose radius is about 0.4 of its atom's shortest bond.", "A label such as Cm1 counts that element's sites, in the structure's order.", "The values with spin–orbit coupling rest on a further run, with no atom moved and the spins started along c. All the others leave it out.", "Nearly all the compounds of Cm from which the hull is built are copies of like elements' compounds, so a missing competing phase is likelier than usual.", "The gap in r²SCAN is typically 20 to 30% too narrow, by our tests.", "With spin–orbit coupling a gap in r²SCAN is usually too narrow, so it needn't be nearer the real one than the gap without."], "caution": "Some of these results are doubtful; see the notes after them.", "values": {"magnetic_order": "antiferromagnetic", "kind_of_order_is_decided_in_this_method": false, "net_moment_μB_per_formula_unit": 0.0, "site_moments_μB": {"Cm1": [6.45, -6.45], "Cm2": [6.35, -6.35], "Cm3": [6.34, -6.34]}, "with_spin_orbit": {"sizes_of_spin_moments_μB": {"Cm": {"from": 6.16, "to": 6.27}}}, "without_it_on_the_same_k_points": {"sizes_of_spin_moments_μB": {"Cm": {"from": 6.34, "to": 6.45}}}, "list_of_orders": [{"order": "the ground state's order (spins opposed in all of the Cm2–Cm2 pairs at 3.66 Å, none of the Cm2–Cm3 pairs at 3.73 Å and all of the Cm3–Cm3 pairs at 5.80 Å)", "energy_meV_per_magnetic_atom": -16.5}, {"order": "spins opposed in all of the Cm2–Cm2 pairs at 3.66 Å, none of the Cm2–Cm3 pairs at 3.73 Å and none of the Cm3–Cm3 pairs at 5.80 Å", "energy_meV_per_magnetic_atom": -16.5}, {"order": "spins opposed in all of the Cm2–Cm2 pairs at 3.66 Å, half of the Cm2–Cm3 pairs at 3.73 Å and none of the Cm3–Cm3 pairs at 5.80 Å", "energy_meV_per_magnetic_atom": -16.2}, {"order": "parallel spins", "energy_meV_per_magnetic_atom": 0}]}, "structure": {"cell": {"a": 12.607, "b": 5.552, "c": 9.972, "beta": 89.78}, "sites": [["Cm", "2a", 0, 0, 0], ["Cm", "4i", 0.2901, 0, 0.8919], ["Cm", "4i", 0.3955, 0, 0.2411], ["Se", "4i", 0.0876, 0, 0.3148], ["Cl", "2d", 0, 0.5, 0.5], ["Cl", "4i", 0.1661, 0, 0.6463], ["O", "4i", 0.2169, 0, 0.2783], ["O", "8j", 0.0515, 0.2344, 0.2081], ["O", "8j", 0.146, 0.2552, 0.94]], "relaxed_in": "r²SCAN", "starting_structure": "a guess, made by putting other elements into another crystal's structure, with its cell estimated from like compounds, by learned potentials and a fit to DFT's volumes"}, "ground_state": {"method": "r²SCAN", "program": "dft", "energy_above_hull_meV_per_atom": 3}, "notes_on_the_results": {"notes": ["By their coarse meshes of k-points, the list's energies can be several meV off.", "The magnetic order is undecided, since the lowest states are too close to rank with confidence. One of them has a net moment of 7.0 μB per formula unit, and the values are for another. Spins are opposed in all of the Cm2–Cm2 pairs at 3.66 Å and in none of the Cm2–Cm3 pairs at 3.73 Å. The pairs that Cl bridges at over 140° are Cm–Cl–Cm at 5.80 Å (180°), all opposed.", "This is the lowest state found from 30 collinear starts. The list's distances and energies, per Cm, are from rougher runs with fewer k-points, on the structure relaxed from parallel spins. With the full k-points, and relaxed only where that promised a gain, this state lies 16.5 meV per Cm below parallel spins. Relaxing this order promised next to no gain, so its structure is the one to which the parallel start relaxed. The gap depends on the order: in r²SCAN and on the same k-points, another state, with a net moment of 7.0 μB per formula unit, has a gap that is 0.15 eV narrower. The list leaves out further states, from −16.0 up.", "The ground state's band edges weren't searched for again with spin–orbit coupling, so its gap with that may be too wide."]}}